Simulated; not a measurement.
{"formula": "Ce2CoRu", "space_group": "Pmmn", "property": "plasma frequency and Fermi velocity", "method": {"name": "r²SCAN", "program": "The DFT code and BoltzTraP2 26.3.1", "known_error": "In our tests on 28 metals, its plasma frequencies missed the measured ones by 13% in the median and were mostly too high, most of all in the magnets Fe and FeSn, at 1.7 and 2.6 times the measured."}, "notes": ["BoltzTraP2 interpolated the bands from 224 irreducible k-points. The sums over the Fermi surface are at 300 K, without spin–orbit coupling. The plasma frequency is Drude's, unscreened. All electrons are taken to have one mean free path λ, which isn't calculated. Correlations that make electrons heavier are left out.", "Where Ce's 4f states lie at the Fermi level, their correlation can make the real velocity and plasma frequency far lower.", "The remaining notes are on the crystal's structure and ground state.", "r²SCAN leaves the 4f electron of trivalent Ce at the Fermi level, which can make an insulator a metal. A partly filled 4f shell has several states in r²SCAN, and a calculation can end in one that is up to 0.1 eV per atom above the lowest."], "structure": {"origin_choice": 2, "cell": {"a": 4.367, "b": 4.593, "c": 8.348}, "sites": [["Ce", "2a", 0.25, 0.25, 0.0845], ["Ce", "2b", 0.25, 0.75, 0.407], ["Co", "2a", 0.25, 0.25, 0.8406], ["Ru", "2b", 0.25, 0.75, 0.6727]], "relaxed_in": "r²SCAN", "starting_structure": "a guess, made by putting other elements into another crystal's structure, and relaxing or resizing it with learned potentials"}, "values": {"plasma_frequency_eV": 3.26, "rms_fermi_velocity_1e5_m_per_s": 3.07, "resistivity_times_mean_free_path_1e-16_ohm_m2": 14.7, "lowest_plasma_frequency_eV": 2.59, "highest_plasma_frequency_eV": 3.88, "resistivity_times_mean_free_path_along_best_axis_1e-16_ohm_m2": 10.7, "resistivity_times_mean_free_path_along_worst_axis_1e-16_ohm_m2": 22.1}, "ground_state": {"method": "r²SCAN", "program": "dft", "energy_above_hull_meV_per_atom": 0, "magnetic_order": "none"}, "notes_on_the_results": {"notes": ["The plasma frequency is 3.88 eV along b, 3.19 along a and 2.59 along c, with a root mean square of 3.26. On their own k-mesh, these sums have 0.90 states per eV and atom at the Fermi level.", "The resistivity times λ is 10.7 × 10⁻¹⁶ Ω m² along b, 15.3 along a and 22.1 along c, with a harmonic mean of 14.7."]}, "run_times": {"this_property": ["r²SCAN single point with band energies (8 atoms, 280 k-points, bands at 90 k-points): 40 s on 4 vCPUs (Intel Xeon).", "r²SCAN single point with band energies, 2 runs (8 atoms, 280 k-points): 12 s (bands at 224 k-points) and 25 s (bands at 320 k-points) on 16 vCPUs (Intel Xeon).", "BoltzTraP2, band interpolation and Boltzmann transport, 2 runs (8 atoms, 9 bands): 3 s (90 irreducible k-points) and 3 s (224 irreducible k-points) on 4 vCPUs (Intel Xeon).", "Together these used 13 vCPU-minutes."]}}